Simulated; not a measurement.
{"formula": "IrSe2Br12", "space_group": "C2/m", "property": "orbital make-up of the electronic states", "method": {"name": "r²SCAN+rVV10, with Löwdin's projections of the states", "program": "our DFT code", "known_error": "In our tests on 61 crystals, our DFT code and VASP agreed within 0.05 eV on a centre and 1 point on a share nine times in ten, but another choice of orbitals often changes a share by 10 to 60% of itself, and typically moves a centre by 0.1 eV, or by 0.3 for an early metal's d and 0.7 for a metal's p."}, "notes": ["Our DFT code projects the states on free atoms' orbitals, made orthogonal by Löwdin's method, and our own script averages over energy, so counts and shares are approximate.", "A shell's centre is the mean energy of the middle 80% of its filled states, over all its element's atoms, and its marks are the means around their 10% and 90% points. Its count includes its share of the bonds, so a formally empty shell has one too.", "Energies are from the valence-band top, and states are counted down to −12 eV, or −17 for Se 4p and Br 4p. A shell may have gaps between its marks, so its centre is a mean and needn't be a level. Weight in a distant band can pull a mark far out, and the centre too.", "The shares of the highest filled and the lowest empty state are means over any states that are degenerate with them. Those within 0.3 eV can differ, since a flatter band nearby can outweigh that state.", "The rest of the states lies in shells that aren't named, such as most elements' outer s, or in no orbital, as between the atoms. Most metals' empty p shells aren't projected on, so their neighbours' counts and shares take in part of that weight.", "These states are calculated without spin–orbit coupling, which would split Br 4p, Ir 5d and Se 4p, and could mix or swap the make-up of the band edges.", "The remaining notes are on the crystal's structure and ground state.", "The ground state's two gaps alone don't show whether spin–orbit coupling has inverted the bands.", "Without a U, the gap in r²SCAN+rVV10 of a compound with moments on an open d shell can be several times too narrow.", "The magnetic orders were compared without spin–orbit coupling, which is strong on Ir, and can change which is lowest.", "r²SCAN+rVV10 can choose the wrong magnetic order, or give one to a crystal that really has none."], "caution": "The crystal's structure or ground state is in some doubt; see the notes after the results.", "structure": {"cell": {"a": 14.001, "b": 11.053, "c": 6.411, "beta": 113.9}, "sites": [["Ir", "2a", 0, 0, 0], ["Se", "4i", 0.2816, 0, 0.2743], ["Br", "4i", 0.1246, 0, 0.8116], ["Br", "4i", 0.3584, 0, 0.6825], ["Br", "8j", 0.1064, 0.1573, 0.2639], ["Br", "8j", 0.1252, 0.3366, 0.7917]], "relaxed_in": "r²SCAN+rVV10", "starting_structure": "a guess, made by putting other elements into another crystal's structure, and relaxing or resizing it with learned potentials"}, "values": {"filled_shells": {"Ir 5d": {"electrons_per_atom": 7.3, "centre_eV": -2.93, "lower_mark_eV": -4.7, "upper_mark_eV": -0.2}, "Se 4p": {"electrons_per_atom": 3.2, "centre_eV": null, "lower_mark_eV": null, "upper_mark_eV": -3.7}, "Br 4p": {"electrons_per_atom": 5.2, "centre_eV": -2.24, "lower_mark_eV": -5.1, "upper_mark_eV": -0.8}}, "shares_within_0.3_eV_of_the_valence_band_top_percent": {"Br 4p": 57, "Ir 5d": 40, "Se 4p": 1, "the rest": 2}, "shares_within_0.3_eV_of_the_conduction_band_bottom_percent": {"Ir 5d": 51, "Br 4p": 47, "Se 4p": 1, "the rest": 1}, "shares_of_the_highest_filled_state_percent": {"Br 4p": 57, "Ir 5d": 41, "Se 4p": 1, "the rest": 2}, "shares_of_the_lowest_empty_state_percent": {"Ir 5d": 52, "Br 4p": 46, "Se 4p": 1, "the rest": 1}, "other_spins_edge_below_the_valence_band_top_eV": 0.14, "other_spins_edge_above_the_conduction_band_bottom_eV": 1.51, "top_and_bottom_have_opposite_spins": false}, "ground_state": {"method": "r²SCAN+rVV10", "program": "our DFT code", "energy_above_hull_meV_per_atom": 12, "magnetic_order": "ferromagnetic", "kind_of_order_is_decided_in_this_method": false}, "notes_on_the_results": {"notes": ["Part of Se 4p lies far down, among the s bands, which pull its lower mark down to −11.4 eV, and can pull its centre too, which comes out at −5.70 eV, so neither is given as a value.", "The remaining notes are on the crystal's structure and ground state.", "The magnetic order is undecided, since the lowest states are too close to rank with confidence.", "Spin–orbit coupling takes the ground state's largest spin moment from 0.50 to 0.11 μB."]}, "run_times": {"this_property": ["Our DFT code, r²SCAN+rVV10 single point with density of states (15 atoms, 150 k-points, 490-point k-mesh for the density of states, spin-polarised): 2.1 min on 16 vCPUs (Intel Xeon)."]}}